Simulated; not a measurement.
{"formula": "LaMg5Ni", "space_group": "Cmcm", "property": "Bader charges", "method": {"name": "r²SCAN, with Bader's analysis of the density", "program": "our DFT code", "known_error": "In our tests on over 100 crystals, our DFT code's and VASP's mean charges of an element differed by 0.01 e in the median, and by about 0.3 e at most, in perchlorates, where our DFT code's match a calculation with all the electrons."}, "notes": ["Sites are numbered by element in the order of the structure's list, and are given only where an element's atoms differ by 0.05 e or more.", "A Bader charge is not an oxidation state: in a salt it's usually smaller, and in an alloy it also counts how the atoms share the space.", "Our own script averages the atoms' charges, and gives any maximum of the density on a bond between two like atoms of a non-metal or metalloid to those atoms.", "Electrons between the atoms, as in an electride, count as an atom's unless the density has a maximum there."], "values": {"mean_charges_e": {"La": 0.97, "Mg": 0.49, "Ni": -3.44}, "charges_of_unlike_sites_e": {"Mg1": 0.13, "Mg2": 0.22, "Mg3": 0.95}, "mean_basin_volumes_Å3": {"La": 26.8, "Mg": 17.4, "Ni": 42.6}}, "structure": {"cell": {"a": 4.626, "b": 9.94, "c": 13.598}, "sites": [["La", "4c", 0, 0.1087, 0.25], ["Mg", "4a", 0, 0, 0], ["Mg", "8f", 0, 0.2871, 0.5758], ["Mg", "8f", 0, 0.4059, 0.1392], ["Ni", "4c", 0, 0.8428, 0.25]], "relaxed_in": "r²SCAN", "starting_structure": "a guess, made by putting other elements into another crystal's structure, and relaxing or resizing it with learned potentials"}, "ground_state": {"method": "r²SCAN", "program": "our DFT code", "energy_above_hull_meV_per_atom": 7, "magnetic_order": "none"}, "run_times": {"this_property": ["Our DFT code, r²SCAN single point with Bader charges (14 atoms, 288 k-points): 24 s on 16 vCPUs (AMD EPYC)."]}}